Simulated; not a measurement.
{"formula": "Cs5BaBr6", "space_group": "C2/m", "property": "orbital make-up of the electronic states", "method": {"name": "r²SCAN+rVV10, with Löwdin's projections of the states", "program": "our DFT code", "known_error": "In our tests on 61 crystals, our DFT code and VASP agreed within 0.05 eV on a centre and 1 point on a share nine times in ten, but another choice of orbitals often changes a share by 10 to 60% of itself, and typically moves a centre by 0.1 eV, or by 0.3 for an early metal's d and 0.7 for a metal's p."}, "notes": ["Our DFT code projects the states on free atoms' orbitals, made orthogonal by Löwdin's method, and our own script averages over energy, so counts and shares are approximate.", "A shell's centre is the mean energy of the middle 80% of its filled states, over all its element's atoms, and its marks are the means around their 10% and 90% points. Its count includes its share of the bonds, so a formally empty shell has one too.", "Energies are from the Fermi level, and states are counted down to −17 eV. A shell may have gaps between its marks, so its centre is a mean and needn't be a level. Weight in a distant band can pull a mark far out, and the centre too.", "Densities of states are of both spins, and are converged to about 5%, except beside narrow peaks and in dips. Those at the Fermi level are averaged over about 0.1 eV, so beside a steep edge they take in its tail.", "The empty d shell of Cs isn't projected on, though those of Ca, Sr and Ba are. So the other atoms' figures take in part of that weight, and can read up to about a fifth higher than they would beside one of those three.", "The empty d shell of Ba is projected on for the shares, and not for the counts.", "The d shell of Ba is wide enough to take in part of the neighbours' states, so its weight at the Fermi level can be too high.", "These states are calculated without spin–orbit coupling, which would split Ba 5p, Br 4p and Cs 5p."], "caution": "Some of these results are doubtful; see the notes after them.", "structure": {"cell": {"a": 8.768, "b": 15.069, "c": 8.713, "beta": 109.37}, "sites": [["Cs", "2a", 0, 0, 0], ["Cs", "4g", 0, 0.3235, 0], ["Cs", "4h", 0, 0.1636, 0.5], ["Ba", "2d", 0, 0.5, 0.5], ["Br", "4i", 0.2783, 0, 0.74], ["Br", "8j", 0.2288, 0.3468, 0.7296]], "relaxed_in": "r²SCAN+rVV10", "starting_structure": "a guess, made by putting other elements into another crystal's structure, and relaxing or resizing it with learned potentials"}, "values": {"filled_shells": {"Cs 5p": {"electrons_per_atom": 6.0, "centre_eV": -11.51, "lower_mark_eV": -11.7, "upper_mark_eV": -11.4}, "Ba 5p": {"electrons_per_atom": 5.7, "centre_eV": -16.0, "lower_mark_eV": -16.0, "upper_mark_eV": -16.0}, "Br 4p": {"electrons_per_atom": 5.8, "centre_eV": -5.8, "lower_mark_eV": -6.2, "upper_mark_eV": -5.5}}, "states_at_the_fermi_level_per_eV_per_atom": 0.36, "mean_states_per_eV_per_atom_in_ranges_from_the_fermi_level": {"−1.5 to 0 eV": 0.055, "−0.3 to 0 eV": 0.25, "0 to 0.3 eV": 0.48, "0 to 1.5 eV": 0.92}, "shares_at_the_fermi_level_percent": {"Ba 5d": 29, "Br 4p": 2, "the rest": 69}, "states_at_the_fermi_level_per_eV_per_atom_of_its_element": {"Ba 5d": 1.23, "Br 4p": 0.014}}, "ground_state": {"method": "r²SCAN+rVV10", "program": "our DFT code", "energy_above_hull_meV_per_atom": 80, "magnetic_order": "none"}, "notes_on_the_results": {"notes": ["Within 1.5 eV of the Fermi level the density of states, per eV and atom and averaged over about 0.1 eV, is highest (1.46) at +1.15 eV. Unaveraged, it is under 0.002, as in a gap or a very light band, from about −5.43 to −0.58 eV.", "The rest of the states lies in shells that aren't named, such as most elements' outer s, or in no orbital, as between the atoms. At the Fermi level it is so large that the named shells are a poor description. Most metals' empty p shells aren't projected on, so their neighbours' counts and shares take in part of that weight.", "The remaining notes are on the crystal's structure and ground state.", "The ground state's Fermi level lies about 0.6 eV above a gap of about 4.8 eV, with 1 electron between them for every 12 atoms."]}, "run_times": {"this_property": ["Our DFT code, r²SCAN+rVV10 single point with density of states, 2 runs (12 atoms, 5×5×5 k-mesh, 648-point k-mesh for the density of states): 33 to 84 s each on 16 vCPUs.", "Of these, the runs added for the analysis of the shells (methods run: r²SCAN+rVV10) used 8.8 vCPU-minutes.", "Of these, the runs added for the analysis of the Fermi level (methods run: r²SCAN+rVV10) used 22 vCPU-minutes.", "A calculation may also rest on runs that weren't added for it."]}}